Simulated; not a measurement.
{"material": "Fm-3m TaN(100) on Fm-3m ZrO₂(111)", "family": "metals on semiconductors and insulators", "design": {"substrate": "ZrO2 Fm-3m", "film": "TaN Fm-3m", "fit": 1}, "method": "One abrupt interface between two stoichiometric slabs in vacuum, at 0 K, with the film strained to the substrate. Indices are on the axes of each space group's standard setting. Each crystal was relaxed beforehand in r²SCAN+rVV10 in VASP. The learned potential PET-MAD ranked its faces and endings, and with D3 chose the arrangement, and but for magnetic metals and some other magnets set the film's thinning and inner displacements and each slab's far face, which DFT holds as they are. r²SCAN+rVV10 in our DFT code (PAW, 480 eV, dipole correction) relaxed up to 6 Å on each side of the interface, and the same atoms of each slab alone, for up to three pairs of endings. The values are those of the pair with the highest work of separation less the cost of its two cuts, which is the potential's less what the bare slabs gain in DFT. Band edges are those of the unstrained bulk crystals in HSE06, plus any spin–orbit shift from r²SCAN in VASP, lined up by the atoms' potentials in each slab's middle, and followed to the interface along any field there.", "check_against_measurements": {"summary": "The barriers were compared with published measurements on 249 pairs, whatever face was measured and with a pair's two barriers related by its measured gap, and were 0.45 eV off for electrons and 0.53 for holes (root mean square), with the largest misses on wide gaps. Their differences between two substrates under one metal beat predicting none, though for electrons only narrowly without the gaps of over 5 eV, but those between two metals on one substrate didn't: they were 0.44 eV off against 0.38, though 70% of those measured at 0.2 eV or more had the right sign. The works were compared with those of 62 pairs, mostly from liquid drops on ceramics or glass and then raised by 28% (the median by which the solid metals' calculated surface energies exceed their liquids' measured surface tensions), and were 0.76 J/m² too high on average, most of all on nitrides, SiC and diamond, and their differences were worse than predicting none (1.04 against 0.54 J/m²). The dipole is unchecked. Where two metals' barriers were calculated to differ by 0.65 eV or more, the measured difference was typically a third of that, so a ranking of metals is the calculation's, and may not hold in real contacts. The 25 electron barriers that were calculated at 0.6 eV or less, with 1.5 eV or more for holes, were 0.5 eV too low on average. About a fifth of the library was added after this comparison: most of its magnets, ordered alloys and semimetals, every crystal of over 24 atoms, and those with Pr, Nd or a noble gas. Eleven electron barriers with those metals, seven of them Cr's, were then 0.77 eV off, or 0.43 without Cr on BN, which was 2.2 eV too low. Three more were stopped unfinished.", "properties": {"electron barrier": {"bar": "missed, with an error in a change of substrate of 0.63 eV, against a bar of 0.40 and 1.31 for predicting no change", "least_change_taken_as_resolved": "0.65 eV"}, "hole barrier": {"bar": "missed, with an error in a change of substrate of 0.80 eV, against a bar of 0.40 and 1.71 for predicting no change", "least_change_taken_as_resolved": "0.8 eV"}}, "failed": {"a barrier's change between two metals on one substrate": "an error of 0.44 eV, against a bar of 0.40 and 0.38 for predicting no change", "work of separation": "an error in a change of 1.04 J/m², against a bar of 0.45 and 0.54 for predicting no change"}}, "known_limit": "Against measurements of liquid metals on crystals with a gap, this method's works of separation did worse than predicting no change. They are those of ideal, clean faces, and can be many times the measured ones, above all on diamond, SiC and nitrides. Our DFT code often warns that a k-mesh, which is shifted off Γ, lacks the crystal's symmetry. For 107 bulk crystals with that warning, the HSE06 gaps were within 0.1 eV of VASP's. Its effect on the slabs is untested.", "warnings": ["Nothing tests how far the two crystals would react in time, or whether this interface could be grown. Other faces, endings or oxygen contents can give very different values."], "caution": "Some of these results are doubtful; see the notes after them.", "substrate": {"formula": "ZrO2", "space_group": "Fm-3m", "lattice_lengths_A": [5.081, 5.081, 5.081], "face": "(111)", "cells_in_the_ending": 1, "outer_planes_before_relaxing": "O, Zr at 0.7 Å, O at 1.5 Å, O at 2.9 Å", "on_the_relaxed_bare_face": "each element's outermost atom lies at a depth of 0.0 Å for O and 0.8 Å for Zr", "hse06_gap_eV": 5.0, "r2scan_rvv10_gap_without_spin_orbit_coupling_eV": 3.89, "spin_orbit_coupling_included": true, "bare_ionisation_energy_eV": 7.88, "bare_electron_affinity_eV": 2.88}, "film": {"formula": "TaN", "space_group": "Fm-3m", "lattice_lengths_A": [4.389, 4.389, 4.389], "face": "(100)", "cells_in_the_ending": 1, "outer_planes_before_relaxing": "TaN, TaN at 2.2 Å", "on_the_relaxed_bare_face": "each element's outermost atom lies at a depth of 0.0 Å for N and 0.4 Å for Ta", "note": "The lattice lengths are the unstrained crystal's, and the bare levels the strained film's.", "bare_work_function_eV": 3.09}, "fit": "6 cells of TaN(100) on 5 of ZrO₂(111), with [01-1] along [1-21], in 55.9 Å² and 177 atoms; the film is strained by +0.3% and −3.5% in the plane and +1.1% along its normal", "values": {"electron_barrier_eV": 0.24, "hole_barrier_eV": 4.76, "work_of_separation_J_per_m2": 1.71, "shortest_distance_across_A": 2.07, "interface_dipole_eV": -0.03}, "standard_errors": {"electron_barrier_eV": 0.2, "hole_barrier_eV": 0.2, "interface_dipole_eV": 0.2}, "definitions": {"electron_barrier_eV": "The substrate's conduction edge less the Fermi level.", "hole_barrier_eV": "The Fermi level less the substrate's valence edge.", "work_of_separation_J_per_m2": "The energy to part the interface into two relaxed slabs, with the film still strained.", "shortest_distance_across_A": "The shortest distance between an atom of the substrate and one of the film.", "interface_dipole_eV": "How far joining raises the film's levels against the substrate's, from where a common vacuum level puts them.", "standard_errors": "Rough allowances for tied endings, a field in a slab, charge in r²SCAN's bands or a semimetal's gap on the k-mesh. They aren't statistical, and leave out the method's own error."}, "search": ["the learned potential PET-MAD, with D3's dispersion, relaxed 32 placings, and has a work of separation of 1.88 J/m² for this one", "ZrO₂ ends, before relaxing and in one cell of its face, in O, Zr at 0.7 Å, O at 1.5 Å, O at 2.9 Å", "TaN ends, before relaxing and in one cell of its face, in TaN, TaN at 2.2 Å"], "other_endings": [], "bonding": "shortest distance across 2.07 Å (Ta–O, the film's atom first); contacts within 1.17 times their covalent radii and 0.7 Å of both atoms' shortest: Ta–O 10.7 per nm² at 2.07–2.72 Å, N–Zr 3.6 per nm² at 2.30–2.31 Å", "structure": {"cell_A": [[0.0, 6.223, 0.0], [-8.982, -3.111, 0.0], [0.0, 0.0, 46.08]], "symbols": "O Zr O O Zr O O Zr O O Zr O O Zr O O Zr O O Zr O O Zr O O Zr O O Zr O O Zr O O Zr O O Zr O O Zr O O Zr O O Zr O O Zr O O Zr O O Zr O O Zr O O Zr O O Zr O O Zr O O Zr O O Zr O O Zr O O Zr O O Zr O O Zr O O Zr O O Zr O O Zr O O Zr O O Zr O O Zr O Ta N Ta N Ta N Ta N Ta N Ta N Ta N Ta N Ta N Ta N Ta N Ta N Ta N Ta N Ta N Ta N Ta N Ta N Ta N Ta N Ta N Ta N Ta N Ta N Ta N Ta N Ta N Ta N Ta N Ta N Ta N Ta N Ta N Ta N Ta N Ta N", "substrate_atoms": 105, "positions_from_the_learned_potential_A": [[-7.18, 2.07, 6.67], [-7.19, -0.01, 7.46], [-5.39, 1.04, 8.2], [-7.18, -0.0, 9.61], [-5.39, 1.03, 10.35], [-7.18, 2.07, 11.08], [-5.39, 1.04, 12.55], [-7.19, 2.07, 13.28], [-7.19, 0.0, 14.02], [-7.19, 2.07, 15.48], [-7.19, 0.0, 16.22], [-5.39, 1.04, 16.95], [-7.19, 0.0, 18.42], [-5.39, 1.04, 19.15], [-7.19, 2.07, 19.88], [-5.39, 1.07, 21.36], [-7.17, 2.08, 22.06], [-6.95, -0.04, 23.04], [-7.18, 2.17, 24.33], [-7.2, -0.09, 25.16], [-5.39, 1.06, 25.88], [-3.59, 2.07, 6.67], [-3.59, -0.01, 7.46], [-1.79, 1.04, 8.2], [-3.59, -0.0, 9.61], [-1.8, 1.03, 10.35], [-3.59, 2.07, 11.08], [-1.8, 1.04, 12.55], [-3.59, 2.07, 13.28], [-3.59, 0.0, 14.02], [-3.59, 2.07, 15.48], [-3.59, 0.0, 16.22], [-1.8, 1.04, 16.95], [-3.59, 0.0, 18.42], [-1.8, 1.04, 19.15], [-3.59, 2.07, 19.88], [-1.85, 0.99, 21.46], [-3.61, 2.08, 22.06], [-3.82, -0.04, 23.05], [-3.59, 2.17, 24.33], [-3.58, -0.09, 25.16], [-1.92, 1.09, 25.85], [-5.39, -1.04, 6.67], [-5.39, 3.1, 7.46], [-3.59, 4.15, 8.2], [-5.39, 3.11, 9.61], [-3.6, 4.15, 10.35], [-5.39, -1.04, 11.08], [-3.59, 4.15, 12.55], [-5.39, -1.04, 13.28], [-5.39, 3.11, 14.02], [-5.39, -1.04, 15.48], [-5.39, 3.11, 16.22], [-3.59, 4.15, 16.95], [-5.39, 3.11, 18.42], [-3.59, 4.15, 19.15], [-5.39, -1.04, 19.88], [-3.59, 4.16, 21.38], [-5.39, -1.01, 21.96], [-5.39, 3.18, 22.86], [-5.39, -1.3, 25.1], [-5.39, 2.91, 24.94], [-2.9, 4.31, 26.04], [-8.98, -1.04, 6.67], [-0.0, 6.21, 7.46], [-7.18, -2.08, 8.2], [-8.98, 3.11, 9.61], [-7.19, -2.08, 10.35], [-8.98, -1.04, 11.08], [-7.19, -2.07, 12.55], [0.0, 2.07, 13.28], [-0.0, 0.0, 14.02], [0.0, 2.07, 15.48], [-0.0, 0.0, 16.22], [-7.19, -2.07, 16.95], [-0.0, 0.0, 18.42], [-7.19, -2.07, 19.15], [0.0, 2.07, 19.88], [-7.19, -2.06, 21.38], [-0.01, 2.03, 22.05], [-8.94, 3.1, 22.8], [-0.01, 2.12, 24.17], [-0.06, 6.18, 24.92], [-7.87, -1.91, 26.04], [-1.79, 5.19, 6.67], [-1.8, 3.1, 7.46], [-8.98, 1.04, 8.2], [-1.8, 3.11, 9.61], [-0.0, 4.15, 10.35], [-1.8, 5.18, 11.08], [-0.0, 4.15, 12.55], [-1.8, 5.19, 13.28], [-1.8, 3.11, 14.02], [-1.8, 5.19, 15.48], [-1.8, 3.11, 16.22], [-0.0, 4.15, 16.95], [-1.8, 3.11, 18.42], [0.0, 4.15, 19.15], [-1.8, 5.19, 19.88], [-8.92, 0.99, 21.46], [-1.78, 5.14, 22.05], [-1.83, 3.1, 22.8], [-1.78, 5.24, 24.17], [-1.74, 3.07, 24.92], [-8.87, 1.08, 25.85], [-6.89, -0.38, 39.04], [-5.4, 4.29, 39.41], [-5.4, 4.34, 37.11], [-6.9, -0.33, 36.84], [-6.9, -0.37, 34.6], [-5.4, 4.3, 34.85], [-5.46, 4.28, 32.61], [-6.85, -0.27, 32.3], [-6.85, -0.31, 30.07], [-5.44, 4.24, 30.38], [-5.41, 4.34, 28.16], [-6.88, -0.3, 27.78], [-6.89, 2.73, 39.04], [-5.4, 1.18, 39.41], [-5.4, 1.23, 37.11], [-6.9, 2.79, 36.84], [-6.9, 2.74, 34.6], [-5.4, 1.19, 34.85], [-5.34, 1.24, 32.61], [-6.94, 2.69, 32.32], [-6.96, 2.71, 30.1], [-5.35, 1.27, 30.36], [-5.38, 1.21, 28.07], [-6.86, 2.71, 27.86], [-0.9, 2.73, 39.04], [-8.39, -1.93, 39.41], [-8.39, -1.89, 37.11], [-0.91, 2.79, 36.84], [-0.91, 2.74, 34.6], [-8.39, -1.92, 34.85], [-8.33, -1.86, 32.61], [-0.96, 2.69, 32.33], [-0.97, 2.72, 30.1], [-8.35, -1.84, 30.39], [-8.27, -1.92, 28.08], [-0.9, 2.74, 27.88], [-0.9, 5.84, 39.04], [-8.39, 1.18, 39.41], [-8.39, 1.23, 37.11], [-0.91, 5.9, 36.84], [-0.91, 5.86, 34.6], [-8.39, 1.19, 34.85], [-8.46, 1.17, 32.62], [-0.86, -0.28, 32.33], [-0.85, 5.92, 30.1], [-8.44, 1.14, 30.36], [-8.48, 1.19, 28.06], [-0.89, 5.86, 27.88], [-3.9, 2.73, 39.04], [-2.4, 1.18, 39.41], [-2.41, 1.23, 37.11], [-3.9, 2.79, 36.84], [-3.9, 2.74, 34.6], [-2.41, 1.19, 34.85], [-2.47, 1.17, 32.62], [-3.86, 2.83, 32.33], [-3.83, 2.79, 30.1], [-2.45, 1.14, 30.37], [-2.32, 1.19, 28.06], [-3.93, 2.73, 27.86], [-3.9, -0.38, 39.04], [-2.4, 4.29, 39.41], [-2.41, 4.34, 37.11], [-3.9, -0.33, 36.84], [-3.9, -0.37, 34.6], [-2.41, 4.3, 34.85], [-2.35, 4.36, 32.61], [-3.95, -0.42, 32.31], [-3.95, -0.38, 30.08], [-2.36, 4.39, 30.39], [-2.49, 4.31, 28.08], [-3.91, -0.31, 27.79]], "relaxed_positions_A": [[-7.18, 2.07, 6.67], [-7.19, -0.01, 7.46], [-5.39, 1.04, 8.2], [-7.18, -0.0, 9.61], [-5.39, 1.03, 10.35], [-7.18, 2.07, 11.08], [-5.39, 1.04, 12.55], [-7.19, 2.07, 13.28], [-7.19, 0.0, 14.02], [-7.19, 2.07, 15.48], [-7.19, 0.0, 16.22], [-5.39, 1.04, 16.95], [-7.19, 0.0, 18.42], [-5.39, 1.04, 19.15], [-7.19, 2.07, 19.88], [-5.39, 1.08, 21.32], [-7.17, 2.06, 22.14], [-6.89, -0.02, 23.09], [-7.2, 2.23, 24.32], [-7.22, -0.13, 25.32], [-5.4, 1.06, 25.86], [-3.59, 2.07, 6.67], [-3.59, -0.01, 7.46], [-1.79, 1.04, 8.2], [-3.59, -0.0, 9.61], [-1.8, 1.03, 10.35], [-3.59, 2.07, 11.08], [-1.8, 1.04, 12.55], [-3.59, 2.07, 13.28], [-3.59, 0.0, 14.02], [-3.59, 2.07, 15.48], [-3.59, 0.0, 16.22], [-1.8, 1.04, 16.95], [-3.59, 0.0, 18.42], [-1.8, 1.04, 19.15], [-3.59, 2.07, 19.88], [-1.86, 0.99, 21.43], [-3.61, 2.06, 22.13], [-3.87, -0.04, 23.07], [-3.58, 2.21, 24.31], [-3.55, -0.13, 25.33], [-1.9, 1.09, 25.84], [-5.39, -1.04, 6.67], [-5.39, 3.1, 7.46], [-3.59, 4.15, 8.2], [-5.39, 3.11, 9.61], [-3.6, 4.15, 10.35], [-5.39, -1.04, 11.08], [-3.59, 4.15, 12.55], [-5.39, -1.04, 13.28], [-5.39, 3.11, 14.02], [-5.39, -1.04, 15.48], [-5.39, 3.11, 16.22], [-3.59, 4.15, 16.95], [-5.39, 3.11, 18.42], [-3.59, 4.15, 19.15], [-5.39, -1.04, 19.88], [-3.58, 4.16, 21.35], [-5.39, -0.99, 21.99], [-5.38, 3.21, 22.87], [-5.39, -1.4, 25.39], [-5.38, 2.88, 24.96], [-2.81, 4.27, 26.07], [-8.98, -1.04, 6.67], [-0.0, 6.21, 7.46], [-7.18, -2.08, 8.2], [-8.98, 3.11, 9.61], [-7.19, -2.08, 10.35], [-8.98, -1.04, 11.08], [-7.19, -2.07, 12.55], [0.0, 2.07, 13.28], [0.0, 0.0, 14.02], [0.0, 2.07, 15.48], [0.0, 0.0, 16.22], [-7.19, -2.07, 16.95], [0.0, 0.0, 18.42], [-7.19, -2.07, 19.15], [0.0, 2.07, 19.88], [-7.19, -2.05, 21.36], [-0.01, 2.01, 22.08], [-8.97, 3.08, 22.79], [0.03, 2.12, 24.15], [-0.09, 6.16, 24.95], [-7.98, -1.94, 26.07], [-1.79, 5.19, 6.67], [-1.8, 3.1, 7.46], [-8.98, 1.04, 8.2], [-1.8, 3.11, 9.61], [-0.0, 4.15, 10.35], [-1.8, 5.18, 11.08], [0.0, 4.15, 12.55], [-1.8, 5.19, 13.28], [-1.8, 3.11, 14.02], [-1.8, 5.19, 15.48], [-1.8, 3.11, 16.22], [0.0, 4.15, 16.95], [-1.8, 3.11, 18.42], [0.0, 4.15, 19.15], [-1.8, 5.19, 19.88], [-8.91, 0.98, 21.43], [-1.79, 5.13, 22.09], [-1.81, 3.08, 22.79], [-1.82, 5.23, 24.17], [-1.71, 3.05, 24.95], [-8.87, 1.09, 25.85], [-6.87, -0.36, 39.07], [-5.37, 4.31, 39.45], [-5.38, 4.36, 37.14], [-6.87, -0.31, 36.87], [-6.87, -0.35, 34.63], [-5.38, 4.32, 34.88], [-5.39, 4.4, 32.65], [-6.89, -0.31, 32.24], [-6.88, -0.29, 30.03], [-5.39, 4.32, 30.31], [-5.39, 4.49, 28.08], [-6.91, -0.23, 27.61], [-6.87, 2.75, 39.07], [-5.37, 1.2, 39.45], [-5.38, 1.24, 37.14], [-6.87, 2.8, 36.87], [-6.87, 2.76, 34.63], [-5.38, 1.21, 34.88], [-5.39, 1.21, 32.65], [-6.87, 2.8, 32.36], [-6.91, 2.75, 30.09], [-5.38, 1.24, 30.38], [-5.4, 1.24, 28.09], [-6.84, 2.79, 27.9], [-0.88, 2.75, 39.07], [-8.37, -1.91, 39.45], [-8.37, -1.87, 37.14], [-0.89, 2.8, 36.87], [-0.89, 2.76, 34.63], [-8.37, -1.91, 34.88], [-8.37, -1.85, 32.65], [-0.92, 2.8, 32.35], [-0.89, 2.85, 30.08], [-8.38, -1.85, 30.4], [-8.3, -1.87, 28.12], [-0.94, 2.77, 27.85], [-0.88, 5.86, 39.07], [-8.37, 1.2, 39.45], [-8.37, 1.24, 37.14], [-0.89, 5.92, 36.87], [-0.89, 5.88, 34.63], [-8.37, 1.21, 34.88], [-8.37, 1.23, 32.67], [-0.88, -0.31, 32.34], [-0.9, 5.94, 30.08], [-8.39, 1.25, 30.4], [-8.49, 1.2, 28.08], [-0.87, 5.89, 27.86], [-3.88, 2.75, 39.07], [-2.38, 1.2, 39.45], [-2.38, 1.24, 37.14], [-3.88, 2.8, 36.87], [-3.88, 2.76, 34.63], [-2.38, 1.21, 34.88], [-2.41, 1.22, 32.66], [-3.91, 2.81, 32.36], [-3.88, 2.76, 30.08], [-2.37, 1.27, 30.37], [-2.31, 1.21, 28.08], [-3.95, 2.79, 27.88], [-3.88, -0.36, 39.07], [-2.38, 4.31, 39.45], [-2.38, 4.36, 37.14], [-3.88, -0.31, 36.87], [-3.88, -0.35, 34.63], [-2.38, 4.32, 34.88], [-2.41, 4.38, 32.65], [-3.89, -0.31, 32.23], [-3.87, -0.3, 30.02], [-2.4, 4.35, 30.41], [-2.49, 4.33, 28.12], [-3.87, -0.24, 27.61]], "largest_force_eV_per_A": 0.058}, "notes_on_the_results": {"warnings": ["The Fermi level has reached r²SCAN's own conduction band, whose carriers hold it back, so the barriers are less sure. The edges are read just behind the relaxed atoms."]}, "run_times": ["structure search with the learned potential PET-MAD and D3 (177 atoms): 412 s on 16 vCPUs (AMD EPYC).", "r²SCAN+rVV10 potentials and edges of a bulk crystal in our DFT code (3 atoms): 3 s on 16 vCPUs (AMD EPYC).", "HSE06 band edges of a bulk crystal in our DFT code (3 atoms): 7 s on 16 vCPUs (Intel Xeon).", "r²SCAN+rVV10 relaxation of a slab in our DFT code, 3 runs (72 to 177 atoms): 69 to 2,725 s each on 16 vCPUs (AMD EPYC, Intel Xeon).", "r²SCAN+rVV10 single point of a slab in our DFT code (177 atoms): 224 s on 60 vCPUs (Intel Xeon).", "r²SCAN+rVV10 single point of a slab in our DFT code, 2 runs (72 to 105 atoms): 74 to 117 s each on 16 vCPUs (AMD EPYC)."]}